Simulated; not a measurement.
{"formula": "Sc3O2F5", "space_group": "Pnma", "property": "lattice thermal conductivity", "of": {"temperature_K": 300}, "method": {"name": "the phonons' Boltzmann equation with three-phonon, four-phonon and isotope scattering, and wave-like tunnelling between branches, on forces from r²SCAN", "program": "The DFT code, phono3py 4.13 and FourPhonon 1.3, with our own scripts for the force constants", "known_error": "In our test of r²SCAN near 300 K on 44 crystals that are bonded in three dimensions, it lay typically 13% above single crystals' measured values and 50% above polycrystals', and one in ten was off by a factor of 2."}, "notes": ["The crystal is taken as perfectly ordered, and any mixing of its elements on one kind of site, as in a solid solution, would usually lower the conductivity, and greatly if their masses differ widely.", "The conductivity is a mean over directions, for the perfect lattice as it is at 0 K, whether or not that survives to this temperature.", "The force constants were fitted to the forces in 36 randomly displaced supercells, with Born charges found by perturbation theory with r²SCAN.", "The strongest bonds set the cubic forces' share, which says little of a loosely held atom.", "The carriers' medians are weighted by the heat that each mode carries, and that of the free path needn't be the product of the other two. These medians follow whichever modes still carry the heat, so more scattering can raise them.", "Branches are counted from the lowest at each wavevector.", "The phonons' mesh has 105 wavevectors, and a listed mode's share of the heat is that of all its equivalent wavevectors together. The modes nearest Γ also stand for the longer waves that the mesh misses, so their shares, and those of the lowest frequencies, depend on the mesh.", "Tunnelling between branches is in the conductivity, and is left out of the shares of the heat and of the medians.", "An element's sites are numbered in the order in which the structure lists them.", "Wavevectors q are in the reciprocal axes of the conventional cell.", "The remaining notes are on the crystal's structure and ground state.", "The gap of a halide in r²SCAN is typically 25 to 35% too narrow, by our tests."], "values": {"conductivity_W_per_m_K": 4.4, "conductivity_by_axis_W_per_m_K": {"a": 6.0, "b": 3.0, "c": 4.3}, "isotopically_pure_conductivity_W_per_m_K": 4.5, "conductivity_in_100_nm_grains_W_per_m_K": 3.8, "conductivity_by_axis_within_one_100_nm_grain_W_per_m_K": {"a": 5.2, "b": 2.7, "c": 3.6}, "frequency_below_which_heat_is_carried_in_100_nm_grains_cm-1": {"50%": 108, "90%": 276}, "percent_of_heat_by_the_lowest_three_branches_in_100_nm_grains": 42, "lattice_thermal_diffusivity_mm2_per_s": 1.4, "isochoric_heat_capacity_MJ_per_m3_K": 3.09, "heat_carriers": {"median_free_path_nm": 14, "median_speed_km_per_s": 3.7, "median_lifetime_ps": 3.3, "percent_of_heat_capacity_that_carries_half_the_heat": 1.0}, "frequency_below_which_heat_is_carried_cm-1": {"50%": 95, "90%": 253}, "percent_of_heat_by_frequency_cm-1": {"0 to 50": 10, "50 to 100": 42, "100 to 150": 25, "150 to 200": 8, "200 to 250": 5, "250 to 300": 3, "300 to 350": 2, "over 350": 5}, "percent_of_heat_by_branch": {"1": 14, "2": 23, "3": 11, "4": 6, "5": 7, "6": 4, "7 to 120": 34}, "modes_that_carry_the_most_heat": [{"branch": 3, "at": "q = (0, 0, 1/7)", "equivalent_wavevectors": 2, "frequency_cm-1": 71, "speed_km_per_s": 6.9, "lifetime_ps": 9.9, "percent_of_heat": 4.5}, {"branch": 2, "at": "q = (1/5, 0, 1/7)", "equivalent_wavevectors": 4, "frequency_cm-1": 67, "speed_km_per_s": 4.1, "lifetime_ps": 13, "percent_of_heat": 4.1}, {"branch": 2, "at": "q = (1/5, 1/3, 1/7)", "equivalent_wavevectors": 8, "frequency_cm-1": 71, "speed_km_per_s": 3.9, "lifetime_ps": 7.0, "percent_of_heat": 3.6}, {"branch": 6, "at": "q = (1/5, 1/3, 0)", "equivalent_wavevectors": 4, "frequency_cm-1": 108, "speed_km_per_s": 6.3, "lifetime_ps": 3.4, "percent_of_heat": 2.8}, {"branch": 2, "at": "q = (0, 1/3, 0)", "equivalent_wavevectors": 2, "frequency_cm-1": 27, "speed_km_per_s": 4.0, "lifetime_ps": 28, "percent_of_heat": 2.7}, {"branch": 2, "at": "q = (0, 1/3, 1/7)", "equivalent_wavevectors": 4, "frequency_cm-1": 53, "speed_km_per_s": 4.3, "lifetime_ps": 8.5, "percent_of_heat": 2.5}, {"branch": 2, "at": "q = (0, 0, 1/7)", "equivalent_wavevectors": 2, "frequency_cm-1": 46, "speed_km_per_s": 4.7, "lifetime_ps": 12, "percent_of_heat": 2.4}, {"branch": 2, "at": "q = (1/5, 1/3, 0)", "equivalent_wavevectors": 4, "frequency_cm-1": 63, "speed_km_per_s": 4.6, "lifetime_ps": 5.3, "percent_of_heat": 2.4}], "heat_capacity_weighted_anharmonic_linewidth_percent_of_frequency": 2.2, "cubic_forces_at_classical_thermal_displacements_percent_of_harmonic": 14, "four_phonon_percent_of_heat_carrying_phonons_scattering": 7, "tunnelling_percent_of_conductivity": 21}, "structure": {"cell": {"a": 5.263, "b": 16.363, "c": 4.972}, "sites": [["Sc", "4c", 0.2359, 0.25, 0.0466], ["Sc", "8d", 0.1672, 0.097, 0.4578], ["O", "8d", 0.0408, 0.6691, 0.7991], ["F", "4c", 0.0983, 0.25, 0.6537], ["F", "8d", 0.1215, 0.5159, 0.7155], ["F", "8d", 0.1642, 0.6225, 0.3189]], "relaxed_in": "r²SCAN", "starting_structure": "a guess, made by putting other elements into another crystal's structure, and relaxing or resizing it with learned potentials"}, "ground_state": {"method": "r²SCAN", "program": "dft", "energy_above_hull_meV_per_atom": 3, "magnetic_order": "none"}, "notes_on_the_results": {"notes": ["The conductivity would be 7% higher without four-phonon scattering, and unchanged in the relaxation-time approximation.", "Our own correction for the longest sound waves, which phono3py's mesh samples poorly, gives 13% of the conductivity.", "The grains' walls are taken to scatter every phonon. The conductivity in grains includes 0.94 W/(m K) of tunnelling, which was calculated again with the walls' scattering added to the modes' widths. The values by axis within one grain include tunnelling.", "Tunnelling isn't calculated again for the mean values without four-phonon scattering and with one isotope of each element, but is held at 0.94 W/(m K).", "By the fitted force constants, the lowest optical mode at Γ is 51 cm⁻¹, moving the atoms mostly along c, with 48% of its kinetic energy on Sc (45% on Sc2) and 47% on F (27% on F2 and 16% on F3); and the lowest mode of the waves that double the cell, at q = (0, 1/2, 0), is 28 cm⁻¹, moving the atoms mostly along c, with 51% of its kinetic energy on Sc (36% on Sc2 and 14% on Sc1), 39% on F (17% on F2 and 15% on F3) and 11% on O. Under 40 cm⁻¹ the fit can be off by tens of cm⁻¹, and can hide a weak instability. A mode can be low because its atoms are heavy, so these shares needn't show which atom is held most loosely.", "A separate calculation of its harmonic spectrum, by frozen waves, found no imaginary mode at its own wavevectors."]}, "run_times": {"this_property": ["Drawing of randomly displaced supercells: 4 s on 4 vCPUs (AMD EPYC).", "r²SCAN single point, 40 runs: from 16 s (160 atoms, 2 k-points) to 1.7 min (200 atoms, 4 k-points) on 16 vCPUs, summing to 26 min.", "r²SCAN DFPT permittivity and Born charges with their ground state (40 atoms, 24 k-points, further k-points of its own for the field's response): 49 s on 16 vCPUs (Intel Xeon).", "phono3py and FourPhonon, phonon Boltzmann transport with three-phonon scattering and randomly sampled four-phonon processes, after a fit of force constants to given forces (40 atoms, 105 three-phonon q-points): 9.5 min on 16 vCPUs (AMD EPYC).", "Together these used 9.8 vCPU-hours."]}}